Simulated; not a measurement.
{"series": "Thermal ALD from [RuCl2(CO)3]2 and Al(C2H5)3", "what_changes": "the film or its face", "about": "These values are gathered from the members' own records, and the series may have further members that aren't given here. A pair of members is compared in the methods that have both. The methods disagree on it if two put it in opposite orders, each by more than any stated margin, and it's otherwise too close to tell if one is within that margin. Signs are counted likewise. A percentage is null where the mean size is within the margin. Agreement between methods doesn't show that they're right.", "quantities": [{"quantity": "the lowest temperature at which the precursor by itself goes on depositing its metal, or a carbide, nitride, oxide or phosphide of it, in K", "methods_and_checks": ["Our own mean-field simulations of thermal ALD on one face of the film, every 25 °C from 50 to 650 °C, with rate constants from plane-wave DFT: rev-vdW-DF2's structures and vibrations, and each functional's single points. Doses are 10 Pa of the precursor for 2 s and 100 Pa of each co-reactant for 10 s. optB88-vdW is close kin to rev-vdW-DF2, and RPBE has no dispersion, which can give a molecule a false barrier to landing. The model has only the film's own surface and buries free carbon only where a quantity says so, so it can miss the decomposition that ends a real window. It assumes that by-products never return, so that an uphill cycle can run, that a dose of Si or B limits itself, and that just one layer of a compound film can react in a cycle, and mixes freely. It also assumes that H and a co-reactant's own species don't crowd the precursor's, though in DFT's layers they do. Many windows rest on that, so a note gives rev-vdW-DF2's value with shared crowding where it differs. Each cycle has its own list of steps, whose choice can change a carbon-bearing precursor's growth hundreds of times, and decide whether there is any. A full layer can jam, since a step's products need their whole size in it, which can give a false lack of growth. Growth can be very sensitive to those sizes: making one residue 7% smaller cut one cycle's a hundredfold, and giving fragments that differ only in H their own sizes, in place of one, moved some onsets by over 200 K, in several functionals alike. Growth counts as the film's where it's near its composition, the precursor doesn't go on depositing with its residues, and no one foreign solid stays favoured, with over one atom a nm² of its foreign elements on the face, through all the doses (in unlimited growth, the precursor's) of the last cycle, or of most of the last ones where they swing. One usually is after some dose, so a real film may be impure. Growth doesn't count as self-limited where a longer dose of the precursor, or of a co-reactant with Al or Zn, was found to raise the deposit steeply, to several layers. All four functionals put every checked deposition from a halide, a carbonyl or RuO4 too far uphill, by about half of its enthalpy's mean size, so a lack of growth, or etching, may be false even where they agree. This model missed our pass mark against published processes (70% of each outcome right, and temperatures within 50 K, better than guessing their median and 75% in order). So did an earlier version, whose cases guided its changes. It ran at its own doses, on flat faces, and is fitted to no case, but wasn't built blind to any. Growth counted, self-limited or not, at any temperature that the paper tried, unless one foreign solid stayed favoured. The figures are rev-vdW-DF2's. Its new cases are too few for a pass. Of 6 processes that grew the metal, it grew it in 3, but all of those are just old cases with one more dose. In 6 that grew an oxide or a nitride, it grew no metal, but nothing else either. For 7 precursors, its temperatures of decomposition were a mean 219 K from the published ones (42% of the absolute temperature; +162 K with its sign), or 120 K (23%; +40 K) if their carbon can become graphite, against 85 K for guessing their median. Many of the published ones are only upper bounds, and one is disputed. On the old cases, which are no test of the changes, it grew the metal in 19 of the 24 that did (RPBE in 4, and rev-vdW-DF2 in 2 if every adsorbate crowds every other), and wrongly in 3 of the 11 that didn't. It was off by 78 K (16%; +58 K) in 18 lowest reported temperatures of growth, against 47 K for guessing, and by 267 K (50%; +255 K) in 8 of decomposition, or 126 K (24%; +37 K) with graphite, against 86 K. Temperatures outside 50 to 650 °C count as those ends, and without graphite 9 of the 15 precursors didn't decompose below 650 °C. Most of the processes that grew the metal burn the ligands of Ru, Rh or Ir, and none confirms the model's growth from a chloride, or of a silicide or an aluminide. The model also missed our pass mark on published processes for Co, Cu, Ni, Pt, W and four nitrides, with no silicide or aluminide among them. They were listed beforehand, but the model was then changed after runs on closely related cycles, and a few weren't calculated. In rev-vdW-DF2 it grew the metal in 13 of 15 that did (7 if every adsorbate crowds every other, and 4 in RPBE), though two of those were only a Cu precursor's own decomposition. The count stayed at 13 until more of nitrogen's steps were added, which made it 14, but that came after these results had been seen, so the gain is no test. It grew the metal in just 2 of 12 more that had been set aside as poorer tests. It grew a conducting nitride in 2 of 10 that did, and only from 450 °C. Of 28 that gave an oxide, another nitride or nothing, it wrongly grew the conductor in 11 (4 with that crowding), and nothing in 14. With O₂ or O₃ as the only co-reactant, all 12 processes of Co, Cu, Ni and W really gave oxides, but it gave the metal in 7. It was off by a mean 122 K (23% of the absolute temperature; +89 K with its sign) in 11 lowest reported temperatures of growth, most of all on the nitrides, against 79 K for guessing their median. In 11 temperatures of decomposition, many only bounds and none on Cu or Ni, it was off by 264 K (51%; +264 K), or 135 K (26%; +84 K) with graphite, against 66 K. Those figures count as 650 °C the 2 that didn't grow below that, and the 7 that didn't decompose (1 with graphite)."], "members": [{"member": "RuAl(100)", "note": "Any metal from the precursor by itself grows at this compound face's rates, though it would soon cover the face, so such growth may be false. The precursor's carbon has no sink in the model's main runs, so any that stays shuts the face, and limits the growth by assumption. A lack of deposition by the precursor alone, or a window's upper end, is therefore no sign that it's stable. In the other limit, if its carbon can also become graphite with no barrier, which may be too easy, the precursor alone first goes on depositing at 475 °C in rev-vdW-DF2. Only bare C atoms and chains become graphite, so any other fragments can jam the face, and delay that by over 100 K.", "rev-vdW-DF2": 748.0, "r²SCAN+rVV10": 798.0, "optB88-vdW": 798.0, "RPBE": 848.0}, {"member": "RuAl(110)", "note": "Any metal from the precursor by itself grows at this compound face's rates, though it would soon cover the face, so such growth may be false. The precursor's carbon has no sink in the model's main runs, so any that stays shuts the face, and limits the growth by assumption. A lack of deposition by the precursor alone, or a window's upper end, is therefore no sign that it's stable. In the other limit, if its carbon can also become graphite with no barrier, which may be too easy, the precursor alone first goes on depositing at 300 °C in rev-vdW-DF2. Only bare C atoms and chains become graphite, so any other fragments can jam the face, and delay that by over 100 K. RuCl3 (which is assumed to be as volatile as RuI3) leaves as fast as its vapour pressure in the model allows at 425 to 525 °C in rev-vdW-DF2; 375 to 625 °C in r²SCAN+rVV10; 425 to 500 °C in optB88-vdW. That rate is an upper bound, and the pressure can be several powers of ten off, so any etching, onset or end of growth there is unsure.", "rev-vdW-DF2": 573.0, "r²SCAN+rVV10": 648.0, "optB88-vdW": 598.0, "RPBE": 523.0}], "agreement": {"margin": 25.0, "all methods but RPBE": {"on_each_member's_sign": {"agree": 2, "disagree": 0}, "on_each_pair's_order": {"agree": 1, "disagree": 0}}, "all methods": {"on_each_member's_sign": {"agree": 2, "disagree": 0}, "on_each_pair's_order": {"agree": 1, "disagree": 0}}, "r²SCAN+rVV10 against rev-vdW-DF2": {"on_each_member's_sign": {"agree": 2, "disagree": 0}, "on_each_pair's_order": {"agree": 1, "disagree": 0}, "mean_difference": 62.5, "mean_absolute_difference_as_percent_of_the_mean_size": 9.5, "mean_absolute_difference_in_changes_between_members_as_percent_of_their_mean_size": 14.3}, "optB88-vdW against rev-vdW-DF2": {"on_each_member's_sign": {"agree": 2, "disagree": 0}, "on_each_pair's_order": {"agree": 1, "disagree": 0}, "mean_difference": 37.5, "mean_absolute_difference_as_percent_of_the_mean_size": 5.7, "mean_absolute_difference_in_changes_between_members_as_percent_of_their_mean_size": 14.3}, "RPBE against rev-vdW-DF2": {"on_each_member's_sign": {"agree": 2, "disagree": 0}, "on_each_pair's_order": {"agree": 1, "disagree": 0}, "mean_difference": 25.0, "mean_absolute_difference_as_percent_of_the_mean_size": 11.4, "mean_absolute_difference_in_changes_between_members_as_percent_of_their_mean_size": 85.7}}}, {"quantity": "the lowest temperature at which the precursor by itself goes on depositing if its carbon can also become graphite with no barrier, in K", "methods_and_checks": ["Our own mean-field simulations of thermal ALD on one face of the film, every 25 °C from 50 to 650 °C, with rate constants from plane-wave DFT: rev-vdW-DF2's structures and vibrations, and each functional's single points. Doses are 10 Pa of the precursor for 2 s and 100 Pa of each co-reactant for 10 s. optB88-vdW is close kin to rev-vdW-DF2, and RPBE has no dispersion, which can give a molecule a false barrier to landing. The model has only the film's own surface and buries free carbon only where a quantity says so, so it can miss the decomposition that ends a real window. It assumes that by-products never return, so that an uphill cycle can run, that a dose of Si or B limits itself, and that just one layer of a compound film can react in a cycle, and mixes freely. It also assumes that H and a co-reactant's own species don't crowd the precursor's, though in DFT's layers they do. Many windows rest on that, so a note gives rev-vdW-DF2's value with shared crowding where it differs. Each cycle has its own list of steps, whose choice can change a carbon-bearing precursor's growth hundreds of times, and decide whether there is any. A full layer can jam, since a step's products need their whole size in it, which can give a false lack of growth. Growth can be very sensitive to those sizes: making one residue 7% smaller cut one cycle's a hundredfold, and giving fragments that differ only in H their own sizes, in place of one, moved some onsets by over 200 K, in several functionals alike. Growth counts as the film's where it's near its composition, the precursor doesn't go on depositing with its residues, and no one foreign solid stays favoured, with over one atom a nm² of its foreign elements on the face, through all the doses (in unlimited growth, the precursor's) of the last cycle, or of most of the last ones where they swing. One usually is after some dose, so a real film may be impure. Growth doesn't count as self-limited where a longer dose of the precursor, or of a co-reactant with Al or Zn, was found to raise the deposit steeply, to several layers. All four functionals put every checked deposition from a halide, a carbonyl or RuO4 too far uphill, by about half of its enthalpy's mean size, so a lack of growth, or etching, may be false even where they agree. This model missed our pass mark against published processes (70% of each outcome right, and temperatures within 50 K, better than guessing their median and 75% in order). So did an earlier version, whose cases guided its changes. It ran at its own doses, on flat faces, and is fitted to no case, but wasn't built blind to any. Growth counted, self-limited or not, at any temperature that the paper tried, unless one foreign solid stayed favoured. The figures are rev-vdW-DF2's. Its new cases are too few for a pass. Of 6 processes that grew the metal, it grew it in 3, but all of those are just old cases with one more dose. In 6 that grew an oxide or a nitride, it grew no metal, but nothing else either. For 7 precursors, its temperatures of decomposition were a mean 219 K from the published ones (42% of the absolute temperature; +162 K with its sign), or 120 K (23%; +40 K) if their carbon can become graphite, against 85 K for guessing their median. Many of the published ones are only upper bounds, and one is disputed. On the old cases, which are no test of the changes, it grew the metal in 19 of the 24 that did (RPBE in 4, and rev-vdW-DF2 in 2 if every adsorbate crowds every other), and wrongly in 3 of the 11 that didn't. It was off by 78 K (16%; +58 K) in 18 lowest reported temperatures of growth, against 47 K for guessing, and by 267 K (50%; +255 K) in 8 of decomposition, or 126 K (24%; +37 K) with graphite, against 86 K. Temperatures outside 50 to 650 °C count as those ends, and without graphite 9 of the 15 precursors didn't decompose below 650 °C. Most of the processes that grew the metal burn the ligands of Ru, Rh or Ir, and none confirms the model's growth from a chloride, or of a silicide or an aluminide. The model also missed our pass mark on published processes for Co, Cu, Ni, Pt, W and four nitrides, with no silicide or aluminide among them. They were listed beforehand, but the model was then changed after runs on closely related cycles, and a few weren't calculated. In rev-vdW-DF2 it grew the metal in 13 of 15 that did (7 if every adsorbate crowds every other, and 4 in RPBE), though two of those were only a Cu precursor's own decomposition. The count stayed at 13 until more of nitrogen's steps were added, which made it 14, but that came after these results had been seen, so the gain is no test. It grew the metal in just 2 of 12 more that had been set aside as poorer tests. It grew a conducting nitride in 2 of 10 that did, and only from 450 °C. Of 28 that gave an oxide, another nitride or nothing, it wrongly grew the conductor in 11 (4 with that crowding), and nothing in 14. With O₂ or O₃ as the only co-reactant, all 12 processes of Co, Cu, Ni and W really gave oxides, but it gave the metal in 7. It was off by a mean 122 K (23% of the absolute temperature; +89 K with its sign) in 11 lowest reported temperatures of growth, most of all on the nitrides, against 79 K for guessing their median. In 11 temperatures of decomposition, many only bounds and none on Cu or Ni, it was off by 264 K (51%; +264 K), or 135 K (26%; +84 K) with graphite, against 66 K. Those figures count as 650 °C the 2 that didn't grow below that, and the 7 that didn't decompose (1 with graphite)."], "members": [{"member": "RuAl(100)", "note": "Any metal from the precursor by itself grows at this compound face's rates, though it would soon cover the face, so such growth may be false. The precursor's carbon has no sink in the model's main runs, so any that stays shuts the face, and limits the growth by assumption. A lack of deposition by the precursor alone, or a window's upper end, is therefore no sign that it's stable. In the other limit, if its carbon can also become graphite with no barrier, which may be too easy, the precursor alone first goes on depositing at 475 °C in rev-vdW-DF2. Only bare C atoms and chains become graphite, so any other fragments can jam the face, and delay that by over 100 K.", "rev-vdW-DF2": 748.0, "r²SCAN+rVV10": 798.0, "optB88-vdW": 798.0, "RPBE": 848.0}, {"member": "RuAl(110)", "note": "Any metal from the precursor by itself grows at this compound face's rates, though it would soon cover the face, so such growth may be false. The precursor's carbon has no sink in the model's main runs, so any that stays shuts the face, and limits the growth by assumption. A lack of deposition by the precursor alone, or a window's upper end, is therefore no sign that it's stable. In the other limit, if its carbon can also become graphite with no barrier, which may be too easy, the precursor alone first goes on depositing at 300 °C in rev-vdW-DF2. Only bare C atoms and chains become graphite, so any other fragments can jam the face, and delay that by over 100 K. RuCl3 (which is assumed to be as volatile as RuI3) leaves as fast as its vapour pressure in the model allows at 425 to 525 °C in rev-vdW-DF2; 375 to 625 °C in r²SCAN+rVV10; 425 to 500 °C in optB88-vdW. That rate is an upper bound, and the pressure can be several powers of ten off, so any etching, onset or end of growth there is unsure.", "rev-vdW-DF2": 573.0, "r²SCAN+rVV10": 648.0, "optB88-vdW": 598.0, "RPBE": 523.0}], "agreement": {"margin": 25.0, "all methods but RPBE": {"on_each_member's_sign": {"agree": 2, "disagree": 0}, "on_each_pair's_order": {"agree": 1, "disagree": 0}}, "all methods": {"on_each_member's_sign": {"agree": 2, "disagree": 0}, "on_each_pair's_order": {"agree": 1, "disagree": 0}}, "r²SCAN+rVV10 against rev-vdW-DF2": {"on_each_member's_sign": {"agree": 2, "disagree": 0}, "on_each_pair's_order": {"agree": 1, "disagree": 0}, "mean_difference": 62.5, "mean_absolute_difference_as_percent_of_the_mean_size": 9.5, "mean_absolute_difference_in_changes_between_members_as_percent_of_their_mean_size": 14.3}, "optB88-vdW against rev-vdW-DF2": {"on_each_member's_sign": {"agree": 2, "disagree": 0}, "on_each_pair's_order": {"agree": 1, "disagree": 0}, "mean_difference": 37.5, "mean_absolute_difference_as_percent_of_the_mean_size": 5.7, "mean_absolute_difference_in_changes_between_members_as_percent_of_their_mean_size": 14.3}, "RPBE against rev-vdW-DF2": {"on_each_member's_sign": {"agree": 2, "disagree": 0}, "on_each_pair's_order": {"agree": 1, "disagree": 0}, "mean_difference": 25.0, "mean_absolute_difference_as_percent_of_the_mean_size": 11.4, "mean_absolute_difference_in_changes_between_members_as_percent_of_their_mean_size": 85.7}}}, {"quantity": "the width of the film's window of self-limited growth up to 400 °C, in K (25 for each temperature in it)", "methods_and_checks": ["Our own mean-field simulations of thermal ALD on one face of the film, every 25 °C from 50 to 650 °C, with rate constants from plane-wave DFT: rev-vdW-DF2's structures and vibrations, and each functional's single points. Doses are 10 Pa of the precursor for 2 s and 100 Pa of each co-reactant for 10 s. optB88-vdW is close kin to rev-vdW-DF2, and RPBE has no dispersion, which can give a molecule a false barrier to landing. The model has only the film's own surface and buries free carbon only where a quantity says so, so it can miss the decomposition that ends a real window. It assumes that by-products never return, so that an uphill cycle can run, that a dose of Si or B limits itself, and that just one layer of a compound film can react in a cycle, and mixes freely. It also assumes that H and a co-reactant's own species don't crowd the precursor's, though in DFT's layers they do. Many windows rest on that, so a note gives rev-vdW-DF2's value with shared crowding where it differs. Each cycle has its own list of steps, whose choice can change a carbon-bearing precursor's growth hundreds of times, and decide whether there is any. A full layer can jam, since a step's products need their whole size in it, which can give a false lack of growth. Growth can be very sensitive to those sizes: making one residue 7% smaller cut one cycle's a hundredfold, and giving fragments that differ only in H their own sizes, in place of one, moved some onsets by over 200 K, in several functionals alike. Growth counts as the film's where it's near its composition, the precursor doesn't go on depositing with its residues, and no one foreign solid stays favoured, with over one atom a nm² of its foreign elements on the face, through all the doses (in unlimited growth, the precursor's) of the last cycle, or of most of the last ones where they swing. One usually is after some dose, so a real film may be impure. Growth doesn't count as self-limited where a longer dose of the precursor, or of a co-reactant with Al or Zn, was found to raise the deposit steeply, to several layers. All four functionals put every checked deposition from a halide, a carbonyl or RuO4 too far uphill, by about half of its enthalpy's mean size, so a lack of growth, or etching, may be false even where they agree. This model missed our pass mark against published processes (70% of each outcome right, and temperatures within 50 K, better than guessing their median and 75% in order). So did an earlier version, whose cases guided its changes. It ran at its own doses, on flat faces, and is fitted to no case, but wasn't built blind to any. Growth counted, self-limited or not, at any temperature that the paper tried, unless one foreign solid stayed favoured. The figures are rev-vdW-DF2's. Its new cases are too few for a pass. Of 6 processes that grew the metal, it grew it in 3, but all of those are just old cases with one more dose. In 6 that grew an oxide or a nitride, it grew no metal, but nothing else either. For 7 precursors, its temperatures of decomposition were a mean 219 K from the published ones (42% of the absolute temperature; +162 K with its sign), or 120 K (23%; +40 K) if their carbon can become graphite, against 85 K for guessing their median. Many of the published ones are only upper bounds, and one is disputed. On the old cases, which are no test of the changes, it grew the metal in 19 of the 24 that did (RPBE in 4, and rev-vdW-DF2 in 2 if every adsorbate crowds every other), and wrongly in 3 of the 11 that didn't. It was off by 78 K (16%; +58 K) in 18 lowest reported temperatures of growth, against 47 K for guessing, and by 267 K (50%; +255 K) in 8 of decomposition, or 126 K (24%; +37 K) with graphite, against 86 K. Temperatures outside 50 to 650 °C count as those ends, and without graphite 9 of the 15 precursors didn't decompose below 650 °C. Most of the processes that grew the metal burn the ligands of Ru, Rh or Ir, and none confirms the model's growth from a chloride, or of a silicide or an aluminide. The model also missed our pass mark on published processes for Co, Cu, Ni, Pt, W and four nitrides, with no silicide or aluminide among them. They were listed beforehand, but the model was then changed after runs on closely related cycles, and a few weren't calculated. In rev-vdW-DF2 it grew the metal in 13 of 15 that did (7 if every adsorbate crowds every other, and 4 in RPBE), though two of those were only a Cu precursor's own decomposition. The count stayed at 13 until more of nitrogen's steps were added, which made it 14, but that came after these results had been seen, so the gain is no test. It grew the metal in just 2 of 12 more that had been set aside as poorer tests. It grew a conducting nitride in 2 of 10 that did, and only from 450 °C. Of 28 that gave an oxide, another nitride or nothing, it wrongly grew the conductor in 11 (4 with that crowding), and nothing in 14. With O₂ or O₃ as the only co-reactant, all 12 processes of Co, Cu, Ni and W really gave oxides, but it gave the metal in 7. It was off by a mean 122 K (23% of the absolute temperature; +89 K with its sign) in 11 lowest reported temperatures of growth, most of all on the nitrides, against 79 K for guessing their median. In 11 temperatures of decomposition, many only bounds and none on Cu or Ni, it was off by 264 K (51%; +264 K), or 135 K (26%; +84 K) with graphite, against 66 K. Those figures count as 650 °C the 2 that didn't grow below that, and the 7 that didn't decompose (1 with graphite)."], "members": [{"member": "RuAl(100)", "note": "Any metal from the precursor by itself grows at this compound face's rates, though it would soon cover the face, so such growth may be false. The precursor's carbon has no sink in the model's main runs, so any that stays shuts the face, and limits the growth by assumption. A lack of deposition by the precursor alone, or a window's upper end, is therefore no sign that it's stable. In the other limit, if its carbon can also become graphite with no barrier, which may be too easy, the precursor alone first goes on depositing at 475 °C in rev-vdW-DF2. Only bare C atoms and chains become graphite, so any other fragments can jam the face, and delay that by over 100 K.", "rev-vdW-DF2": 0.0, "r²SCAN+rVV10": 0.0, "optB88-vdW": 0.0, "RPBE": 0.0}, {"member": "RuAl(110)", "note": "Any metal from the precursor by itself grows at this compound face's rates, though it would soon cover the face, so such growth may be false. The precursor's carbon has no sink in the model's main runs, so any that stays shuts the face, and limits the growth by assumption. A lack of deposition by the precursor alone, or a window's upper end, is therefore no sign that it's stable. In the other limit, if its carbon can also become graphite with no barrier, which may be too easy, the precursor alone first goes on depositing at 300 °C in rev-vdW-DF2. Only bare C atoms and chains become graphite, so any other fragments can jam the face, and delay that by over 100 K. AlCl3 or RuCl3 (which is assumed to be as volatile as RuI3) leaves as fast as its vapour pressure in the model allows at 425 to 525 °C in rev-vdW-DF2; 375 to 625 °C in r²SCAN+rVV10; 75 and 425 to 500 °C in optB88-vdW. That rate is an upper bound, and the pressure can be several powers of ten off, so any etching, onset or end of growth there is unsure. In rev-vdW-DF2 at 175 to 400 °C a dose converts or removes nearly all of the main solid in the one layer within reach, so with a deeper reach it might go on.", "rev-vdW-DF2": 0.0, "r²SCAN+rVV10": 0.0, "optB88-vdW": 0.0, "RPBE": 0.0}], "agreement": {"margin": 25.0, "all methods but RPBE": {"on_each_member's_sign": {"agree": 0, "disagree": 0, "too_close_to_tell": 2}, "on_each_pair's_order": {"agree": 0, "disagree": 0, "too_close_to_tell": 1}}, "all methods": {"on_each_member's_sign": {"agree": 0, "disagree": 0, "too_close_to_tell": 2}, "on_each_pair's_order": {"agree": 0, "disagree": 0, "too_close_to_tell": 1}}, "r²SCAN+rVV10 against rev-vdW-DF2": {"on_each_member's_sign": {"agree": 0, "disagree": 0, "too_close_to_tell": 2}, "on_each_pair's_order": {"agree": 0, "disagree": 0, "too_close_to_tell": 1}, "mean_difference": 0.0, "mean_absolute_difference_as_percent_of_the_mean_size": null, "mean_absolute_difference_in_changes_between_members_as_percent_of_their_mean_size": null}, "optB88-vdW against rev-vdW-DF2": {"on_each_member's_sign": {"agree": 0, "disagree": 0, "too_close_to_tell": 2}, "on_each_pair's_order": {"agree": 0, "disagree": 0, "too_close_to_tell": 1}, "mean_difference": 0.0, "mean_absolute_difference_as_percent_of_the_mean_size": null, "mean_absolute_difference_in_changes_between_members_as_percent_of_their_mean_size": null}, "RPBE against rev-vdW-DF2": {"on_each_member's_sign": {"agree": 0, "disagree": 0, "too_close_to_tell": 2}, "on_each_pair's_order": {"agree": 0, "disagree": 0, "too_close_to_tell": 1}, "mean_difference": 0.0, "mean_absolute_difference_as_percent_of_the_mean_size": null, "mean_absolute_difference_in_changes_between_members_as_percent_of_their_mean_size": null}}}]}